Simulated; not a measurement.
{"formula": "Sc6PTe5", "space_group": "C2/m", "property": "Bader charges", "method": {"name": "r²SCAN, with Bader's analysis of the density", "program": "our DFT code", "known_error": "In our tests on over 100 crystals, our DFT code's and VASP's mean charges of an element differed by 0.01 e in the median, and by about 0.3 e at most, in perchlorates, where our DFT code's match a calculation with all the electrons."}, "notes": ["A Bader charge is not an oxidation state: in a salt it's usually smaller, and in an alloy it also counts how the atoms share the space.", "Our own script averages the atoms' charges, and gives any maximum of the density on a bond between two like atoms of a non-metal or metalloid to those atoms.", "Electrons between the atoms, as in an electride, count as an atom's unless the density has a maximum there.", "The values leave out spin–orbit coupling."], "caution": "The crystal's structure or ground state is in some doubt; see the notes after the results.", "structure": {"cell": {"a": 7.133, "b": 12.353, "c": 7.096, "beta": 109.42}, "sites": [["Sc", "4i", 0.2115, 0, 0.7725], ["Sc", "8j", 0.2173, 0.1443, 0.2212], ["P", "2a", 0, 0, 0], ["Te", "2d", 0, 0.5, 0.5], ["Te", "4g", 0, 0.3347, 0], ["Te", "4h", 0, 0.1753, 0.5]], "relaxed_in": "r²SCAN", "starting_structure": "a guess, made by putting other elements into another crystal's structure, and relaxing or resizing it with learned potentials"}, "values": {"mean_charges_e": {"Sc": 1.54, "P": -2.38, "Te": -1.38}, "mean_basin_volumes_Å3": {"Sc": 12.3, "P": 29.8, "Te": 38.2}}, "ground_state": {"method": "r²SCAN", "program": "our DFT code", "energy_above_hull_meV_per_atom": 13, "magnetic_order": "ferromagnetic", "kind_of_order_is_decided_in_this_method": false}, "notes_on_the_results": {"notes": ["The remaining notes are on the crystal's structure and ground state.", "The magnetic order is undecided, since no order with opposed spins was tried. DFT often gives a metal weak moments that the real one lacks, so this one's may not be real."]}, "run_times": {"this_property": ["Our DFT code, r²SCAN single point with Bader charges (12 atoms, 288 k-points, spin-polarised): 70 s on 16 vCPUs (AMD EPYC)."]}}